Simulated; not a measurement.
{"series": "Guests in TaB₂, on the B site", "what_changes": "the guest", "about": "These values are gathered from the members' own records, and the series may have further members that aren't given here. A pair of members is compared in the methods that have both. The methods disagree on it if two put it in opposite orders, each by more than any stated margin, and it's otherwise too close to tell if one is within that margin. Signs are counted likewise. A percentage is null where the mean size is within the margin. Agreement between methods doesn't show that they're right.", "quantities": [{"quantity": "the solution energy from the guest's element, with the replaced atom going to its own pure element, in eV", "methods_and_checks": ["Calculated in the DFT code at 0 K, at r²SCAN's structures, which began from a learned potential's search. The other methods are single points. These solution energies haven't been checked against measurements."], "members": [{"member": "Be", "note": "Its own record lists a doubt.", "r²SCAN": -0.32, "PBEsol": -0.17, "RPBE": -0.27, "optB86b-vdW": -0.24}, {"member": "Al", "note": "Its own record lists a doubt.", "r²SCAN": 4.03, "PBEsol": 4.16, "RPBE": 3.94, "optB86b-vdW": 3.96}, {"member": "Si", "note": "Its own record lists a doubt.", "r²SCAN": 3.7, "PBEsol": 3.59, "RPBE": 3.56, "optB86b-vdW": 3.61}, {"member": "Mn", "note": "Its own record lists a doubt.", "r²SCAN": 1.52, "PBEsol": 1.28, "RPBE": 1.18, "optB86b-vdW": 1.16}, {"member": "Fe", "note": "Its own record lists a doubt.", "r²SCAN": 0.53, "PBEsol": 0.14, "RPBE": 0.18, "optB86b-vdW": 0.11}, {"member": "Co", "note": "Its own record lists a doubt.", "r²SCAN": -0.51, "PBEsol": -0.55, "RPBE": -0.53, "optB86b-vdW": -0.56}, {"member": "Ni", "note": "Its own record lists a doubt.", "r²SCAN": -0.68, "PBEsol": -0.52, "RPBE": -0.5, "optB86b-vdW": -0.51}, {"member": "Cu", "note": "Its own record lists a doubt.", "r²SCAN": 0.95, "PBEsol": 1.09, "RPBE": 1.13, "optB86b-vdW": 1.11}, {"member": "Zn", "note": "Its own record lists a doubt.", "r²SCAN": 2.65, "PBEsol": 2.74, "RPBE": 2.82, "optB86b-vdW": 2.74}, {"member": "Ga", "note": "Its own record lists a doubt.", "r²SCAN": 3.87, "PBEsol": 3.91, "RPBE": 3.95, "optB86b-vdW": 3.89}, {"member": "Ge", "note": "Its own record lists a doubt.", "r²SCAN": 5.3, "PBEsol": 5.18, "RPBE": 5.2, "optB86b-vdW": 5.16}, {"member": "Ru", "note": "Its own record lists a doubt.", "r²SCAN": 2.09, "PBEsol": 2.44, "RPBE": 2.03, "optB86b-vdW": 2.26}, {"member": "Rh", "note": "Its own record lists a doubt.", "r²SCAN": 1.11, "PBEsol": 1.4, "RPBE": 1.12, "optB86b-vdW": 1.29}, {"member": "Pd", "note": "Its own record lists a doubt.", "r²SCAN": 1.93, "PBEsol": 2.02, "RPBE": 1.91, "optB86b-vdW": 1.98}, {"member": "Ag", "note": "Its own record lists a doubt.", "r²SCAN": 4.79, "PBEsol": 4.67, "RPBE": 4.7, "optB86b-vdW": 4.66}, {"member": "Cd", "note": "Its own record lists a doubt.", "r²SCAN": 6.79, "PBEsol": 6.68, "RPBE": 6.75, "optB86b-vdW": 6.61}, {"member": "In", "note": "Its own record lists a doubt.", "r²SCAN": 8.16, "PBEsol": 8.12, "RPBE": 8.13, "optB86b-vdW": 8.02}, {"member": "Sn", "note": "Its own record lists a doubt.", "r²SCAN": 9.3, "PBEsol": 9.24, "RPBE": 9.05, "optB86b-vdW": 9.06}, {"member": "Sb", "note": "Its own record lists a doubt.", "r²SCAN": 10.61, "PBEsol": 10.49, "RPBE": 10.2, "optB86b-vdW": 10.29}, {"member": "Os", "note": "Its own record lists a doubt.", "r²SCAN": 3.05, "PBEsol": 3.45, "RPBE": 2.93, "optB86b-vdW": 3.18}, {"member": "Pt", "note": "Its own record lists a doubt.", "r²SCAN": 1.75, "PBEsol": 2.01, "RPBE": 1.73, "optB86b-vdW": 1.9}, {"member": "Au", "note": "Its own record lists a doubt.", "r²SCAN": 4.21, "PBEsol": 4.23, "RPBE": 4.11, "optB86b-vdW": 4.18}, {"member": "Bi", "note": "Its own record lists a doubt.", "r²SCAN": 13.26, "PBEsol": 13.11, "RPBE": 12.8, "optB86b-vdW": 12.82}], "agreement": {"margin": 0.05, "PBEsol against r²SCAN": {"on_each_member's_sign": {"agree": 23, "disagree": 0}, "on_each_pair's_order": {"agree": 250, "disagree": 1, "too_close_to_tell": 2}, "mean_difference": 0.027, "mean_absolute_difference_as_percent_of_the_mean_size": 4.0, "mean_absolute_difference_in_changes_between_members_as_percent_of_their_mean_size": 5.5}, "RPBE against r²SCAN": {"on_each_member's_sign": {"agree": 23, "disagree": 0}, "on_each_pair's_order": {"agree": 249, "disagree": 0, "too_close_to_tell": 4}, "mean_difference": -0.0857, "mean_absolute_difference_as_percent_of_the_mean_size": 3.6, "mean_absolute_difference_in_changes_between_members_as_percent_of_their_mean_size": 4.9}, "optB86b-vdW against r²SCAN": {"on_each_member's_sign": {"agree": 23, "disagree": 0}, "on_each_pair's_order": {"agree": 250, "disagree": 1, "too_close_to_tell": 2}, "mean_difference": -0.0613, "mean_absolute_difference_as_percent_of_the_mean_size": 4.2, "mean_absolute_difference_in_changes_between_members_as_percent_of_their_mean_size": 5.6}}}]}